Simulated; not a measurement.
{"series": "Paramagnetic pairs with P on a site of Si in hafnon, HfSiO₄, at the charge +1", "what_changes": "its partner (a small v is a vacancy)", "about": "These values are gathered from the members' own records, and the series may have further members that aren't given here. A pair of members is compared in the methods that have both. The methods disagree on it if two put it in opposite orders, each by more than any stated margin, and it's otherwise too close to tell if one is within that margin. Signs are counted likewise. A percentage is null where the mean size is within the margin. Agreement between methods doesn't show that they're right.", "quantities": [{"quantity": "the principal hyperfine coupling of ¹⁷⁷Hf, for the shell and along the axis where it's largest in HSE06, in MHz", "methods_and_checks": ["These are calculated by DFT in VASP, in HSE06, a dielectric-dependent PBE0, r²SCAN and PBEsol, all at HSE06's static structure, with no spin–orbit coupling. Even in the hybrids, a small isotropic part can be off by tens of per cent or more for that reason, as each record's tests on radicals show. Each cell has one k-point. For the same spin density a coupling goes as 1/S. Against measured couplings, HSE06's median error in size was 7% for nuclei other than transition-metal guests' own, which passed our check, and 39% for those, which missed it: d³ and d⁵ ions were too small, and the d⁷ and d⁸ ions of Co, Ni and Cu too large."], "members": [{"member": "Al_Si, S = 1/2", "HSE06": -15.7, "DD-PBE0": -15.9, "r²SCAN": -14.5, "PBEsol": -10.4}, {"member": "B_Si, S = 1/2", "HSE06": -12.1, "DD-PBE0": -12.2, "r²SCAN": -11.9, "PBEsol": -9.54}, {"member": "F_O, S = 1/2", "note": "never the lowest charge", "HSE06": 19.5, "DD-PBE0": 19.4, "r²SCAN": 19.2, "PBEsol": 21.2}, {"member": "La_Hf, S = 1/2", "HSE06": -18.7, "DD-PBE0": -19.1, "r²SCAN": -10.3}, {"member": "N_O, S = 1/2", "HSE06": -20.8, "DD-PBE0": -21.1, "r²SCAN": -23.1, "PBEsol": -17.5}, {"member": "P_Si, S = 1/2", "note": "never the lowest charge", "HSE06": -7.15, "DD-PBE0": -7.07, "r²SCAN": -9.07, "PBEsol": -6.93}, {"member": "Y_Hf, S = 1/2", "HSE06": -12.1, "DD-PBE0": -12.4, "r²SCAN": -9.19, "PBEsol": -6.74}]}, {"quantity": "the principal hyperfine coupling of ¹⁷O, for the shell and along the axis where it's largest in HSE06, in MHz", "methods_and_checks": ["These are calculated by DFT in VASP, in HSE06, a dielectric-dependent PBE0, r²SCAN and PBEsol, all at HSE06's static structure, with no spin–orbit coupling. Even in the hybrids, a small isotropic part can be off by tens of per cent or more for that reason, as each record's tests on radicals show. Each cell has one k-point. For the same spin density a coupling goes as 1/S. Against measured couplings, HSE06's median error in size was 7% for nuclei other than transition-metal guests' own, which passed our check, and 39% for those, which missed it: d³ and d⁵ ions were too small, and the d⁷ and d⁸ ions of Co, Ni and Cu too large."], "members": [{"member": "Al_Si, S = 1/2", "HSE06": -299.0, "DD-PBE0": -305.0, "r²SCAN": -288.0, "PBEsol": -161.0}, {"member": "B_Si, S = 1/2", "HSE06": -311.0, "DD-PBE0": -317.0, "r²SCAN": -324.0, "PBEsol": -197.0}, {"member": "F_O, S = 1/2", "note": "never the lowest charge", "HSE06": -87.1, "DD-PBE0": -87.6, "r²SCAN": -91.2, "PBEsol": -83.5}, {"member": "La_Hf, S = 1/2", "HSE06": -73.0, "DD-PBE0": -75.3, "r²SCAN": -54.3}, {"member": "N_O, S = 1/2", "HSE06": -15.5, "DD-PBE0": -15.4, "r²SCAN": -18.1, "PBEsol": -17.2}, {"member": "P_Si, S = 1/2", "note": "never the lowest charge", "HSE06": -207.0, "DD-PBE0": -209.0, "r²SCAN": -211.0, "PBEsol": -189.0}, {"member": "Y_Hf, S = 1/2", "HSE06": -263.0, "DD-PBE0": -275.0, "r²SCAN": -185.0, "PBEsol": -108.0}]}, {"quantity": "the principal hyperfine coupling of ²⁹Si, for the shell and along the axis where it's largest in HSE06, in MHz", "methods_and_checks": ["These are calculated by DFT in VASP, in HSE06, a dielectric-dependent PBE0, r²SCAN and PBEsol, all at HSE06's static structure, with no spin–orbit coupling. Even in the hybrids, a small isotropic part can be off by tens of per cent or more for that reason, as each record's tests on radicals show. Each cell has one k-point. For the same spin density a coupling goes as 1/S. Against measured couplings, HSE06's median error in size was 7% for nuclei other than transition-metal guests' own, which passed our check, and 39% for those, which missed it: d³ and d⁵ ions were too small, and the d⁷ and d⁸ ions of Co, Ni and Cu too large."], "members": [{"member": "Al_Si, S = 1/2", "HSE06": 1.96, "DD-PBE0": 1.86, "r²SCAN": 3.38, "PBEsol": 3.56}, {"member": "B_Si, S = 1/2", "HSE06": 1.25, "DD-PBE0": 1.2, "r²SCAN": 1.78, "PBEsol": 2.07}, {"member": "F_O, S = 1/2", "note": "never the lowest charge", "HSE06": 18.1, "DD-PBE0": 18.4, "r²SCAN": 19.0, "PBEsol": 12.4}, {"member": "La_Hf, S = 1/2", "HSE06": 14.7, "DD-PBE0": 15.5, "r²SCAN": 11.1}, {"member": "N_O, S = 1/2", "HSE06": 1.28, "DD-PBE0": 1.3, "r²SCAN": 1.5, "PBEsol": 1.27}, {"member": "P_Si, S = 1/2", "note": "never the lowest charge", "HSE06": -2.18, "DD-PBE0": -2.12, "r²SCAN": -2.35, "PBEsol": -2.84}, {"member": "Y_Hf, S = 1/2", "HSE06": 29.6, "DD-PBE0": 30.1, "r²SCAN": 23.2, "PBEsol": 16.3}]}]}